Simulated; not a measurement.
{"property": "how strain changes a point defect's energies", "host": "bixbyite In2O3", "formula": "In2O3", "defect": "Ga on a site of In paired with an interstitial F", "symbol": "Ga_In–F_i", "method": "Plane-wave PAW DFT, in a supercell of 160 sites with one k-point away from Γ, Gaussian smearing of 0.01 eV and no symmetry, at 0 K and without vibrations, dispersion or spin–orbit coupling. Each charge starts from its own lowest site, structure and spin, which a search of many sites, rebonded shapes and random moves had found in r²SCAN and HSE06, without strain and with an older build. HSE06 relaxed the atoms to 0.005 eV/Å without strain, and to 0.01 at each strain of the series. DD-r²SCAN and r²SCAN each moved the atoms again, without strain. Each method has its own lattice and elastic constants, and its cutoff's middle is 510 eV in HSE06, 570 eV in DD-r²SCAN and 570 eV in r²SCAN. DD-r²SCAN is a dielectric-dependent global hybrid on r²SCAN, whose 23.2% of exact exchange is the inverse of r²SCAN's optical permittivity. Each relaxed cell was searched for lower electronic states, with an open shell's net spin held. A strained one starts from the unstrained structure and magnetic order, so another form may come lower under strain. Dipoles come from the stress less the perfect supercell's, averaged over the defect's own symmetry. Charged formation energies have Kumagai and Oba's correction, with r²SCAN's static permittivity and its slope in the strain. Their dipoles take the band edge's own slope, in place of the program's estimated offset.", "known_error": "Against measurements, and as a share of their mean size, HSE06 missed the volumes of 12 dopants in Si, Ge, GaAs and diamond by 20% on average, the pressure shifts of 16 levels in Si, Ge, GaAs and InP by 19%, and the traceless dipoles of 6 defects in Si and diamond by 26%, with every clear sign right. Most of those levels' shifts are largely the band's own. No other host was checked, and so no oxide or nitride.", "definitions": "Strain and stress are positive in tension. The conventional cell's a lies along x and its b in the plane of x and y, and tensors are listed as xx, yy, zz, yz, xz and xy. The elastic dipole is minus the formation energy's slope in the strain, with the atoms' chemical potentials fixed. The relaxation volume is that energy's slope in the pressure, where 1 Å³ is 6.24 meV/GPa. It's the crystal's change of volume at a fixed number of sites. An atom's listed neighbours are only its nearest, and may leave out bonds that are over about a tenth longer. A charged defect's values depend on where its electrons go, and have the Fermi level tied to the valence band's top unless they name the conduction band. Where a strain splits either edge, dipoles and slopes take its mean, while the series takes the highest valence state and the lowest conduction one. Under biaxial strain the crystal is a film on the named plane with a free face, and under uniaxial stress a bar along the named direction with free sides, both by linear elasticity. Slopes are for the printed orientation under each equivalent plane or direction. The series takes at each sign the one that lowers the energy most, as if the defect could turn. Each charge is oriented and turned by itself, so the difference of two charges' printed slopes needn't be a level's. The values hold only for the printed form and its copies under the host's symmetry. Any form on an unlike site or along an unlike bond wasn't strained, though it can lie close in energy and have slopes of the other sign.", "notes": ["By the search it can also take the charge +1 and +2, at which it wasn't strained.", "All the methods share a supercell and k-point that needn't have the host's symmetry. Where an unpaired electron has nearly equal orbitals to choose from, that can pick one or turn the dipole."], "host_crystal": {"space_group": "Ia-3", "a_b_c_Å": {"HSE06": [10.139, 10.139, 10.139], "DD-r²SCAN": [10.079, 10.079, 10.079], "r²SCAN": [10.157, 10.157, 10.157]}, "volume_per_atom_Å3": {"HSE06": 13.03, "DD-r²SCAN": 12.8, "r²SCAN": 13.1}, "bulk_modulus_GPa": {"HSE06": 171, "DD-r²SCAN": 186, "r²SCAN": 169}, "elastic_constants_in_HSE06_GPa": {"C11": 260, "C12": 127, "C44": 67}, "band_gap_eV": {"HSE06": 2.64, "DD-r²SCAN": 3.67, "r²SCAN": 1.67}, "gap_under_pressure_meV_per_GPa": {"HSE06": 37.1, "DD-r²SCAN": 35.6, "r²SCAN": 33.7}, "dipole_to_add_per_unit_charge_for_the_conduction_band_in_HSE06_eV": [6.3, 6.3, 6.3, 0.0, 0.0, 0.0]}, "states": [{"charge": 0, "net_spin_μB": 1, "structure_in_HSE06": {"point_group_within_0.04_Å": "1", "in_words": "One Ga has 6 O at 1.93 to 2.12 Å, and lies 0.15 Å from a site of In, which in the perfect crystal has 6 neighbours at a mean 2.18 Å. One F lies between the sites, with 2 In at 2.11 to 2.14 Å, 1 O at 2.33 Å and 1 O at 2.51 Å. One O has 1 Ga at 1.94 Å, 2 In at 2.23 to 2.32 Å and 1 F at 2.33 Å, and lies 0.83 Å from a site of O, which in the perfect crystal has 4 neighbours at a mean 2.18 Å. The largest moments, in μB, are 0.80 on O and 0.10 on O.", "nearest_atoms_Å": ["Ga 1.36 0.65 1.10", "O 0.30 0.32 -0.49", "F -1.65 -0.96 -0.61", "O 2.62 1.50 2.29", "O 0.36 -0.70 2.20", "O -0.01 1.97 1.92", "O 2.57 -0.72 0.14", "In -1.02 -2.05 1.09", "O 2.18 1.93 -0.37", "In -1.35 0.66 -1.97", "In 1.28 -1.52 -1.51", "O -2.51 -3.21 0.11"]}, "Bader_charges_and_volumes_in_HSE06": "Ga +2.02 e and 7.5 Å³; F -0.79 e and 11.2 Å³; O -0.80 e and 12.1 Å³; the perfect host's In +1.97 e and 12.1 Å³; the perfect host's O -1.32 e and 13.6 Å³", "elastic_dipole_eV": {"HSE06": [-1.5, 0.2, 0.5, -3.7, 1.9, 0.8], "DD-r²SCAN": [-2.0, 0.0, 0.0, -3.7, 2.0, 1.0], "r²SCAN": [-2.3, -0.5, 0.0, -3.8, 1.7, 0.6]}, "relaxation_volume_Å3": {"HSE06": -0.2, "DD-r²SCAN": -0.6, "r²SCAN": -0.9}, "slopes_of_the_formation_energy": {"meV_per_%_of_biaxial_strain": {"(0 0 1)": {"HSE06": 18, "DD-r²SCAN": 20, "r²SCAN": 29}, "(0 1 0)": {"HSE06": 12, "DD-r²SCAN": 20, "r²SCAN": 18}, "(1 0 0)": {"HSE06": -22, "DD-r²SCAN": -20, "r²SCAN": -18}}, "meV_per_%_of_strain_under_uniaxial_stress": {"[1 1 0]": {"HSE06": -5, "DD-r²SCAN": -6, "r²SCAN": 2}, "[1 -1 0]": {"HSE06": 17, "DD-r²SCAN": 20, "r²SCAN": 18}, "[1 0 -1]": {"HSE06": 29, "DD-r²SCAN": 33, "r²SCAN": 28}, "[1 0 1]": {"HSE06": -21, "DD-r²SCAN": -20, "r²SCAN": -16}, "[0 1 -1]": {"HSE06": -56, "DD-r²SCAN": -56, "r²SCAN": -56}, "[0 1 1]": {"HSE06": 41, "DD-r²SCAN": 42, "r²SCAN": 44}}}}, {"charge": -1, "net_spin_μB": 0, "structure_in_HSE06": {"point_group_within_0.1_Å": "1", "in_words": "One Ga has 6 O at 1.91 to 2.08 Å, and lies on a site of In, which in the perfect crystal has 6 neighbours at a mean 2.18 Å. One F lies between the sites, with 3 In at 2.19 to 2.24 Å, 6 O at 2.44 to 2.62 Å and 1 In at 2.56 Å. The host's other largest moves are O by 0.35 Å.", "nearest_atoms_Å": ["Ga 1.76 0.76 0.76", "F -1.76 -0.76 -0.76", "O 0.58 0.00 -0.54", "O 3.07 1.61 2.04", "O 0.85 -0.55 2.09", "O 0.45 2.10 1.66", "O 2.65 2.07 -0.58", "O 3.09 -0.59 -0.10", "In -0.81 0.72 -2.06", "In -0.46 -1.73 0.71", "In -3.27 -2.10 -1.73", "O -2.48 -0.63 -3.08", "O -1.97 -3.10 -0.10", "In -3.27 0.69 0.71", "O -1.91 1.81 -0.59", "O -1.97 -0.70 1.82", "O -4.38 -0.60 -0.67"]}, "Bader_charges_and_volumes_in_HSE06": "Ga +2.01 e and 7.6 Å³; F -0.81 e and 10.3 Å³", "elastic_dipole_eV": {"HSE06": [-1.8, -1.2, -1.6, -2.6, 2.0, 0.8], "DD-r²SCAN": [-2.5, -1.9, -2.3, -2.7, 2.0, 0.8], "r²SCAN": [-2.5, -1.9, -2.3, -2.4, 1.8, 0.7]}, "relaxation_volume_Å3": {"HSE06": -1.4, "DD-r²SCAN": -1.9, "r²SCAN": -2.1}, "relaxation_volume_with_the_Fermi_level_at_the_conduction_band_Å3": {"HSE06": -7.4, "DD-r²SCAN": -7.6, "r²SCAN": -7.5}, "slopes_of_the_formation_energy": {"meV_per_%_of_biaxial_strain": {"(0 0 1)": {"HSE06": 14, "DD-r²SCAN": 21, "r²SCAN": 21}, "(0 1 0)": {"HSE06": 22, "DD-r²SCAN": 29, "r²SCAN": 29}, "(1 0 0)": {"HSE06": 11, "DD-r²SCAN": 16, "r²SCAN": 17}}, "meV_per_%_of_strain_under_uniaxial_stress": {"[1 1 0]": {"HSE06": -6, "DD-r²SCAN": -3, "r²SCAN": -3}, "[1 -1 0]": {"HSE06": 15, "DD-r²SCAN": 17, "r²SCAN": 17}, "[1 0 -1]": {"HSE06": 33, "DD-r²SCAN": 36, "r²SCAN": 34}, "[1 0 1]": {"HSE06": -18, "DD-r²SCAN": -17, "r²SCAN": -14}, "[0 1 -1]": {"HSE06": -30, "DD-r²SCAN": -29, "r²SCAN": -27}, "[0 1 1]": {"HSE06": 38, "DD-r²SCAN": 41, "r²SCAN": 38}}}}], "levels": [{"transition": "(0/-1)", "above_the_valence_band_eV": {"HSE06": 1.19, "DD-r²SCAN": 1.72, "r²SCAN": 0.51}, "growth_of_its_distance_from_the_valence_band_meV_per_GPa": {"HSE06": -8, "DD-r²SCAN": -8, "r²SCAN": -7}, "growth_of_its_distance_from_the_conduction_band_meV_per_GPa": {"HSE06": 45, "DD-r²SCAN": 44, "r²SCAN": 41}}], "agreement_of_the_methods": "Each of the defect's volumes and slopes has 3 methods. Of the 21 that aren't close to zero, they agree on every sign, and their range is a median 16% of the largest size. They agree on the order of the charges' volumes.", "series_in_HSE06": {"hydrostatic_pressure": {"volume_change_%": [-1.5, 0.0, 1.5], "pressure_GPa": [2.66, 0.0, -2.47], "band_gap_eV": [2.734, 2.637, 2.543], "charge_0": {"change_in_formation_energy_meV": [-5, 0, 2], "mean_distance_from_Ga_to_its_6_nearest_O_Å": [2.012, 2.023, 2.033], "mean_distance_from_F_to_its_2_nearest_In_Å": [2.12, 2.126, 2.132]}, "charge_-1": {"change_in_formation_energy_meV": [-26, 0, 21], "mean_distance_from_Ga_to_its_6_nearest_O_Å": [2.029, 2.04, 2.051], "mean_distance_from_F_to_its_3_nearest_In_Å": [2.201, 2.207, 2.211]}, "(0/-1)_above_the_valence_band_eV": [1.165, 1.186, 1.204]}, "biaxial_strain_on_(0 0 1)_unless_another_is_named": {"strain_%": [-2.0, -1.0, 0.0, 1.0, 2.0], "stress_GPa": [-5.54, -2.7, 0.0, 2.56, 4.99], "volume_change_per_unit_strain": 1.02, "band_gap_eV": [2.72, 2.685, 2.637, 2.558, 2.467], "rise_of_the_valence_top_beyond_its_mean_slope_meV": [38, 15, 0, 13, 33], "charge_0": {"plane": ["(0 0 1)", "(0 0 1)", null, "(1 0 0)", "(1 0 0)"], "change_in_formation_energy_meV": [-31, -17, 0, -19, -32], "mean_distance_from_Ga_to_its_6_nearest_O_Å": [2.009, 2.016, 2.023, 2.028, 2.034], "mean_distance_from_F_to_its_2_nearest_In_Å": [2.132, 2.129, 2.126, 2.143, 2.16]}, "charge_-1": {"plane": ["(0 1 0)", "(0 1 0)", null, "(1 0 0)", "(1 0 0)"], "change_in_formation_energy_meV": [-54, -31, 0, 6, 17], "mean_distance_from_Ga_to_its_6_nearest_O_Å": [2.024, 2.032, 2.04, 2.046, 2.052], "mean_distance_from_F_to_its_3_nearest_In_Å": [2.198, 2.203, 2.207, 2.209, 2.21]}, "(0/-1)_above_the_valence_band_eV": [1.163, 1.172, 1.186, 1.211, 1.234]}, "uniaxial_stress_along_[1 1 0]_unless_another_is_named": {"strain_%": [-1.0, 0.0, 1.0], "stress_GPa": [-1.81, 0.0, 1.74], "volume_change_per_unit_strain": 0.35, "band_gap_eV": [2.654, 2.637, 2.612], "rise_of_the_valence_top_beyond_its_mean_slope_meV": [5, 0, 3], "charge_0": {"direction": ["[0 1 1]", null, "[0 1 -1]"], "change_in_formation_energy_meV": [-41, 0, -55], "mean_distance_from_Ga_to_its_6_nearest_O_Å": [2.022, 2.023, 2.025], "mean_distance_from_F_to_its_2_nearest_In_Å": [2.131, 2.126, 2.143]}, "charge_-1": {"direction": ["[0 1 1]", null, "[0 1 -1]"], "change_in_formation_energy_meV": [-43, 0, -33], "mean_distance_from_Ga_to_its_6_nearest_O_Å": [2.038, 2.04, 2.042], "mean_distance_from_F_to_its_3_nearest_In_Å": [2.206, 2.207, 2.209]}, "(0/-1)_above_the_valence_band_eV": [1.184, 1.186, 1.208]}}, "run_times": ["HSE06 relaxation and search for lower states of the perfect supercell, in the DFT code (160 atoms): 33 s on one H200.", "HSE06 relaxation and search for lower states, in the DFT code, 2 runs (161 atoms): 38 to 41 s each on one H100.", "HSE06 relaxations and searches for lower states under strain of the perfect supercell, in the DFT code (160 atoms): 53 s on one H100.", "HSE06 relaxations and searches for lower states under strain of the perfect supercell, in the DFT code, 5 runs (160 atoms): 51 to 116 s each on one H200.", "HSE06 relaxations and searches for lower states under strain, in the DFT code, 2 runs (161 atoms): 216 to 265 s each on one H100.", "DD-r²SCAN relaxation and search for lower states of the perfect supercell, in the DFT code (160 atoms): 50 s on one H100.", "DD-r²SCAN relaxation and search for lower states, in the DFT code, 2 runs (161 atoms): 45 to 54 s each on one H100.", "r²SCAN relaxation and search for lower states of the perfect supercell, in the DFT code (160 atoms): 91 s on 16 vCPUs (AMD EPYC).", "r²SCAN relaxation and search for lower states, in the DFT code, 2 runs (161 atoms): 169 to 278 s each on 16 vCPUs (AMD EPYC 9755)."]}